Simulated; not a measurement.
{"property": "segregation of a dopant, solute or vacancy to a planar fault", "host": "GaP", "host_structure": "zinc-blende", "fault": "antiphase boundary on (1 1 0)", "guest": "Ge on a site of Ga, at a charge of +1", "series": ["Guests on sites of Ga at the antiphase boundary on (1 1 0) in zinc-blende GaP"], "definition": "A segregation energy is that of the cell with the guest at a site, less that with it at the reference, 8.7 Å from the fault's middle. A negative one means that the fault binds the guest. The two elements change places across the boundary, so that as built like atoms bond, as many of each. As the clean fault relaxed, its two sides moved 0.4 Å sideways from the ideal structure's. The cell has a uniform background of opposite charge, and no free carriers. The record is for this charge alone, which needn't be the stable one.", "method": "r²SCAN in VASP 6.6.1, with plane waves and PAW, in a fixed periodic cell of 216 sites, in which the faults lie 17 Å apart and the guest 10.9 Å from its images. The learned potential PET-MAD, which knows no charge, relaxed 20 starts, with the guest or its neighbours pushed off each site. r²SCAN relaxed every atom, from each ideal site, shaken and without symmetry. It took the PAW files P, Ga and Ge_d, and our own optimiser moved the atoms. Any Bader charges are critic2's, on VASP's grid, and any moments are within the PAW spheres. The plane waves had a cutoff of 390 eV, with Gaussian smearing of 0.01 eV, and energies are taken to zero width. The k-mesh was 2×2×1, shifted off Γ. Each final structure was run with and without spin, unless it had closed shells and a gap of over 0.4 eV, and the lower state kept. HSE06 and PBEsol repeated the main sites as single points on r²SCAN's structures, at 390 and 390 eV. The structures were scaled by 1.001 for PBEsol, which brings the pure host to that functional's own volume. HSE06 began from r²SCAN's spin, at the one k-point (¼, ¼, ¼) and with a coarser grid for the orbitals, and its energies add r²SCAN's change from those to its own mesh and grid. There is no spin–orbit coupling, and no vibration or temperature. Neighbours are listed out to 2.89 Å, or to 1.22 times the nearest one's distance if that is more. The clean fault's and the perfect crystal's values are from smaller cells, with their own meshes and cutoffs. VASP's warning BRMIX is harmless where it comes from starting a charged cell with neutral atoms' densities.", "known_errors": "No segregation energy has been checked against a measurement. Wider or longer cells moved ten guests' energies by 0.003 eV (3%) on average, and at most by 0.019. A search with about three times the starts, and harder shakes, changed one of 32 cases drawn at random by over 0.01 eV: an interstitial H, by 0.08. None of those guests had a lone pair. Any checks and tests that are quoted were made in another program, our DFT code, on like cells. On 33 cases in semiconductors, the two programs' segregation energies differed on average by 0.005 eV (2%) in r²SCAN and 0.004 (2%) in HSE06, and at most by 0.04 of 1.5 eV.", "doubts": ["Some of these results are doubtful; see the notes after them."], "segregation_energy_on_the_site_nearest_the_fault's_middle_eV": {"r2SCAN": -0.409, "HSE06": -0.398, "PBEsol": -0.34}, "agreement": "The methods agree on the sign. They span 0.069, or 18% of their mean size.", "sites": [{"height_ang": -0.92, "segregation_energy_eV": {"r2SCAN": -0.409, "HSE06": -0.398, "PBEsol": -0.34}, "r2SCAN": {"without_the_guest": {"neighbours_ang": "1 P at 2.362, 2 P at 2.398, 1 Ga at 2.407"}, "neighbours_ang": "1 P at 2.343, 2 P at 2.388, 1 Ga at 2.478", "move_off_the_site_ang": 0.01, "bader_charge_e": 0.4, "gap_on_a_mesh_that_misses_the_band_edges_eV": 1.35}}, {"height_ang": -2.88, "segregation_energy_eV": {"r2SCAN": 0.058, "HSE06": 0.066, "PBEsol": 0.059}, "r2SCAN": {"without_the_guest": {"neighbours_ang": "2 P at 2.364, 1 P at 2.380, 1 P at 2.406"}, "neighbours_ang": "2 P at 2.353, 1 P at 2.361, 1 P at 2.400", "move_off_the_site_ang": 0.01, "bader_charge_e": 0.7, "gap_on_a_mesh_that_misses_the_band_edges_eV": 1.2}}, {"height_ang": -4.86, "segregation_energy_eV": {"r2SCAN": -0.032}, "r2SCAN": {"without_the_guest": {"neighbours_ang": "1 P at 2.353, 1 P at 2.359, 2 P at 2.367"}, "neighbours_ang": "1 P at 2.337, 1 P at 2.344, 2 P at 2.355", "move_off_the_site_ang": 0.01, "bader_charge_e": 0.7, "gap_on_a_mesh_that_misses_the_band_edges_eV": 1.4}}, {"height_ang": -6.76, "segregation_energy_eV": {"r2SCAN": 0.038}, "r2SCAN": {"without_the_guest": {"neighbours_ang": "2 P at 2.367, 2 P at 2.375"}, "neighbours_ang": "3 P at 2.354, 1 P at 2.359", "move_off_the_site_ang": 0.01, "bader_charge_e": 0.7, "gap_on_a_mesh_that_misses_the_band_edges_eV": 1.36}}, {"height_ang": 8.7, "role": "the reference", "stands_at_eV": 0.0, "r2SCAN": {"without_the_guest": {"neighbours_ang": "2 P at 2.361, 2 P at 2.368"}, "neighbours_ang": "2 P at 2.344, 2 P at 2.355", "move_off_the_site_ang": 0.01, "bader_charge_e": 0.7, "gap_on_a_mesh_that_misses_the_band_edges_eV": 1.5}}], "clean_fault_r2SCAN": {"energy_mJ_per_m2": 569, "expansion_along_the_normal_ang": 0.016, "volume_for_each_site_ang3": 20.44}, "perfect_crystal_r2SCAN": {"space_group": "F-43m (216)", "unstrained_cell_to_which_the_indices_refer": {"a_ang": 5.466, "b_ang": 5.466, "c_ang": 5.466, "alpha": 90.0, "beta": 90.0, "gamma": 90.0}, "bulk_modulus_at_fixed_shape_and_sites_GPa": 91, "unstrained_gap_on_its_own_denser_mesh_eV": 1.9}, "structures_r2SCAN": {"about": "The atoms are those nearest the guest, in Å from it, with z along the fault's normal.", "cell_ang": [[0.0, 10.933, 0.0], [-11.596, 0.0, 0.0], [0.0, 0.0, 34.819]], "at_a_height_of_-0.92_ang": ["Ge 0.000 0.000 0.000", "P -0.001 -1.221 -1.999", "P 1.926 1.411 -0.049", "P -1.926 1.411 -0.049", "Ga 0.000 -1.584 1.906", "P -1.920 2.494 1.881", "P 1.921 2.495 1.881", "Ga 1.956 -2.600 -1.961", "Ga -1.958 -2.601 -1.962", "P 0.001 -0.287 3.854", "Ga 3.885 -0.025 -0.009", "Ga -3.885 -0.025 -0.009", "Ga 0.000 0.147 -3.955", "Ga 1.921 2.876 -1.999", "Ga -1.921 2.876 -1.999", "P 1.944 -2.957 1.865", "P -1.943 -2.958 1.865", "Ga 0.001 3.934 1.841"], "at_the_reference": ["Ge 0.000 0.000 0.000", "P 0.000 1.351 -1.916", "P 0.001 1.351 1.916", "P 1.923 -1.361 0.000", "P -1.922 -1.361 0.000", "Ga 0.001 -0.031 -3.868", "Ga 0.001 -0.030 3.868", "Ga 1.957 2.737 -1.933", "Ga -1.956 2.737 -1.933", "Ga -1.956 2.737 1.934", "Ga 1.957 2.737 1.933", "Ga -3.882 0.029 0.000", "Ga 3.883 0.029 0.000", "Ga -1.920 -2.740 -1.972", "Ga -1.920 -2.740 1.973", "Ga 1.922 -2.740 -1.972", "Ga 1.921 -2.740 1.973"]}, "notes_on_the_results": {"doubts": ["The two farthest sites differ by 0.038 eV, or 9% of the largest energy near the fault, so the reference is that uncertain."]}, "run_times": ["r²SCAN relaxation of the perfect crystal, in VASP (2 atoms): 101 s on 16 vCPUs (AMD EPYC).", "a search of a boundary's structures on the learned potential PET-MAD (36 atoms): 53 s on 16 vCPUs (AMD EPYC).", "r²SCAN relaxation of a fault, with single points of it and of the perfect crystal, in VASP (36 atoms): 2,203 s on 32 vCPUs (AMD EPYC).", "a search of a guest's sites and forms on the learned potential PET-MAD (216 atoms): 107 s on 16 vCPUs (AMD EPYC).", "r²SCAN runs of the wide cell without a guest, in VASP, 2 runs (216 atoms): 603 to 2,933 s each on 32 vCPUs (AMD EPYC).", "r²SCAN relaxation and single point of a guest at one site, in VASP, 5 runs (216 atoms): 1,352 to 3,657 s each on 32 vCPUs (AMD EPYC).", "HSE06 single points on r²SCAN's structures, in VASP, 3 runs (216 atoms): 2,689 to 3,332 s each on 32 vCPUs (AMD EPYC, Intel Xeon).", "PBEsol search for the perfect crystal's volume, in VASP (2 atoms): 11 s on 16 vCPUs (AMD EPYC).", "PBEsol single points on r²SCAN's structures, in VASP, 3 runs (216 atoms): 329 to 523 s each on 32 vCPUs (AMD EPYC)."]}